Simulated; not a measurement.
{"formula": "Zr8Pd3Cu", "space_group": "P4/mmm", "property": "Bader charges", "method": {"name": "r²SCAN, with Bader's analysis of the density", "program": "our DFT code", "known_error": "In our tests on over 100 crystals, our DFT code's and VASP's mean charges of an element differed by 0.01 e in the median, and by about 0.3 e at most, in perchlorates, where our DFT code's match a calculation with all the electrons."}, "notes": ["A Bader charge is not an oxidation state: in a salt it's usually smaller, and in an alloy it also counts how the atoms share the space.", "Our own script averages the atoms' charges, and gives any maximum of the density on a bond between two like atoms of a non-metal or metalloid to those atoms.", "Electrons between the atoms, as in an electride, count as an atom's unless the density has a maximum there."], "caution": "Some of these results are doubtful; see the notes after them.", "values": {"mean_charges_e": {"Zr": null, "Pd": -1.53, "Cu": -1.22}, "mean_basin_volumes_Å3": {"Zr": 17.9, "Pd": 23.3, "Cu": 20.0}, "electrons_outside_the_atoms_per_formula_unit": null}, "structure": {"cell": {"a": 3.303, "c": 21.845}, "sites": [["Zr", "2g", 0, 0, 0.1721], ["Zr", "2g", 0, 0, 0.3291], ["Zr", "2h", 0.5, 0.5, 0.0784], ["Zr", "2h", 0.5, 0.5, 0.4236], ["Pd", "1a", 0, 0, 0], ["Pd", "2h", 0.5, 0.5, 0.2505], ["Cu", "1b", 0, 0, 0.5]], "relaxed_in": "r²SCAN", "starting_structure": "a guess, made by putting other elements into another crystal's structure, and relaxing or resizing it with learned potentials"}, "ground_state": {"method": "r²SCAN", "program": "our DFT code", "energy_above_hull_meV_per_atom": 3, "magnetic_order": "none"}, "notes_on_the_results": {"notes": ["The density has maxima away from the nuclei, whose 1.04 electrons per formula unit belong to no atom.", "Some are so faint that a small change of the density could remove them. Zr has +0.86 e with them and about +0.73 without, so its charge is not settled.", "The basins leave out 2% of the cell, where the density is under 0.001 electrons per bohr³ or belongs to no atom."]}, "run_times": {"this_property": ["Our DFT code, r²SCAN single point with Bader charges (12 atoms, 484 k-points): 61 s on 4 vCPUs (AMD EPYC)."]}}